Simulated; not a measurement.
{"material": "P3₁21 BaZnO₂(10-10) on R-3m YOF(0001)", "family": "junctions of semiconductors and insulators", "design": {"substrate": "YOF", "film": "BaZnO2", "fit": 1}, "method": "One abrupt interface between two stoichiometric slabs in vacuum, at 0 K, with the film strained to the substrate. Indices are on the axes of each space group's standard setting. Each crystal was relaxed beforehand in r²SCAN+rVV10 in VASP. The learned potential PET-MAD ranked its faces and endings, and with D3 chose the arrangement, and but for magnetic metals and some other magnets set the film's thinning and inner displacements and each slab's far face, which DFT holds as they are. r²SCAN+rVV10 in our DFT code (PAW, 480 eV, dipole correction) relaxed up to 6 Å on each side of the interface, and the same atoms of each slab alone, for up to three pairs of endings. The values are those of the pair with the highest work of separation less the cost of its two cuts, which is the potential's less what the bare slabs gain in DFT. Band edges are those of the unstrained bulk crystals in HSE06, plus any spin–orbit shift from r²SCAN in VASP, lined up by the atoms' potentials in each slab's middle, and followed to the interface along any field there.", "check_against_measurements": {"summary": "The valence offsets were compared with published measurements on 103 pairs, whatever face was measured, and the conduction offsets on 40, many of them derived from measured gaps. They were 0.91 and 0.93 eV off (root mean square). Half of the valence offsets were within 0.38 eV, but 19 missed by over 1 eV, and the worst by 3.9 eV. Sorted afterwards, those with a face that is said to be made neutral by a partly filled plane, or with a warning of a field, did no better than predicting no change, and those with a gap of over 6 eV were about 1.2 eV off. The work and the dipole are unchecked. About a fifth of the library was added after this comparison: most of its magnets, ordered alloys and semimetals, every crystal of over 24 atoms, and those with Pr, Nd or a noble gas.", "properties": {"valence offset": {"bar": "missed, with a mean error in a change of 0.92 eV, against a bar of 0.35 and 1.76 for predicting no change", "least_change_taken_as_resolved": "0.95 eV"}, "conduction offset": {"bar": "missed, with a mean error in a change of 0.70 eV, against a bar of 0.35 and 1.42 for predicting no change", "least_change_taken_as_resolved": "0.95 eV"}}}, "known_limit": "Our DFT code often warns that a k-mesh, which is shifted off Γ, lacks the crystal's symmetry. For 107 bulk crystals with that warning, the HSE06 gaps were within 0.1 eV of VASP's. Its effect on the slabs is untested.", "warnings": ["Nothing tests how far the two crystals would react in time, or whether this interface could be grown. Other faces, endings or oxygen contents can give very different values."], "caution": "Some of these results are doubtful; see the notes after them.", "substrate": {"formula": "YOF", "space_group": "R-3m", "lattice_lengths_A": [3.786, 3.786, 18.832], "face": "(0001)", "cells_in_the_ending": 1, "outer_planes_before_relaxing": "F, Y at 1.0 Å, O at 1.6 Å", "on_the_relaxed_bare_face": "each element's outermost atom lies at a depth of 0.0 Å for F, 1.1 Å for Y and 1.6 Å for O", "hse06_gap_eV": 6.66, "r2scan_rvv10_gap_without_spin_orbit_coupling_eV": 5.47, "spin_orbit_coupling_included": true, "bare_ionisation_energy_eV": 7.53, "bare_electron_affinity_eV": 0.87}, "film": {"formula": "BaZnO2", "space_group": "P3_121", "lattice_lengths_A": [5.863, 5.863, 6.701], "face": "(10-10)", "cells_in_the_ending": 1, "outer_planes_before_relaxing": "ZnO, ZnO at 0.8 Å, BaO at 1.3 Å, O at 2.3 Å", "on_the_relaxed_bare_face": "each element's outermost atom lies at a depth of 0.0 Å for O, 0.4 Å for Zn and 1.3 Å for Ba", "note": "The lattice lengths are the unstrained crystal's, and the bare levels the strained film's.", "hse06_gap_eV": 3.98, "r2scan_rvv10_gap_without_spin_orbit_coupling_eV": 2.82, "spin_orbit_coupling_included": true, "bare_ionisation_energy_eV": 6.36, "bare_electron_affinity_eV": 2.38}, "fit": "2 cells of BaZnO₂(10-10) on 6 of YOF(0001), with [0001] along [10-10], in 74.5 Å² and 204 atoms; the film is strained by −2.1% and −3.1% in the plane and +3.2% along its normal", "values": {"valence_offset_eV": 0.7, "conduction_offset_eV": -1.98, "work_of_separation_J_per_m2": 0.82, "shortest_distance_across_A": 2.0, "interface_dipole_eV": -0.47, "alignment": "straddling (type I), with the lower conduction edge in BaZnO₂ and the higher valence edge in BaZnO₂"}, "standard_errors": {"work_of_separation_J_per_m2": 0.02, "valence_offset_eV": 0.4, "conduction_offset_eV": 0.4, "interface_dipole_eV": 0.1, "shortest_distance_across_A": 0.01}, "definitions": {"valence_offset_eV": "The film's valence edge less the substrate's.", "conduction_offset_eV": "The film's conduction edge less the substrate's.", "work_of_separation_J_per_m2": "The energy to part the interface into two relaxed slabs, with the film still strained.", "shortest_distance_across_A": "The shortest distance between an atom of the substrate and one of the film.", "interface_dipole_eV": "How far joining raises the film's levels against the substrate's, from where a common vacuum level puts them.", "standard_errors": "Rough allowances for tied endings, a field in a slab, charge in r²SCAN's bands or a semimetal's gap on the k-mesh. They aren't statistical, and leave out the method's own error."}, "search": ["the learned potential PET-MAD, with D3's dispersion, relaxed 48 placings of 3 pairs of endings, and has a work of separation of 0.92 J/m² for this one", "YOF ends, before relaxing and in one cell of its face, in F, Y at 1.0 Å, O at 1.6 Å", "BaZnO₂ ends, before relaxing and in one cell of its face, in ZnO, ZnO at 0.8 Å, BaO at 1.3 Å, O at 2.3 Å", "BaZnO₂ is chiral, and the search may have laid it in either hand"], "other_endings": ["in the same DFT with BaZnO₂ ending in O, BaZn at 0.6 Å, O at 1.3 Å, BaO at 2.3 Å, which ranks 0.02 J/m² behind: valence offset +1.51 eV, conduction offset −1.17 eV, dipole −0.68 eV and work of separation 0.86 J/m², with a bare ionisation energy of 5.35 eV for BaZnO₂ and Zn–F nearest across (its joined cell's furthest atom, of F, moved 1.71 Å; less sure, for a rearranged joined cell and the start of a reaction or of mixing)", "in the same DFT with BaZnO₂ ending in BaO, O at 1.1 Å, BaZn at 1.8 Å, O at 2.4 Å, which ranks 0.46 J/m² behind: valence offset +1.86 eV, conduction offset −0.82 eV, dipole −1.61 eV and work of separation 0.36 J/m², with a bare ionisation energy of 4.07 eV for BaZnO₂ and O–Y nearest across (its joined cell's furthest atom, of Ba, moved 0.77 Å)", "another pair of endings ties with the first, in this ranking or in the potential's alone, so its values could have come first"], "bonding": "shortest distance across 2.00 Å (Zn–F, the film's atom first); contacts within 1.17 times their covalent radii and 0.7 Å of both atoms' shortest: Zn–F 1.3 per nm² at 2.00 Å, O–Y 4.0 per nm² at 2.27–2.44 Å, Ba–F 4.0 per nm² at 2.53–2.81 Å", "structure": {"cell_A": [[0.0, 6.558, 0.0], [-11.358, 0.0, 0.0], [0.0, 0.0, 53.76]], "symbols": "F Y O O Y F F Y O O Y F F Y O O Y F F Y O O Y F F Y O O Y F F Y O O Y F F Y O O Y F F Y O O Y F F Y O O Y F F Y O O Y F F Y O O Y F F Y O O Y F F Y O O Y F F Y O O Y F F Y O O Y F F Y O O Y F F Y O O Y F F Y O O Y F Ba O O Ba Zn O O Ba Zn O O Zn Ba O O Ba Zn O O Ba Zn O O Zn Ba O O Ba Zn O O Ba Zn O O Zn Ba O O Ba Zn O O Ba Zn O O Zn Ba O O Ba Zn O O Ba Zn O O Zn Ba O O Ba Zn O O Ba Zn O O Zn Ba O O Ba Zn O O Ba Zn O O Zn Ba O O Ba Zn O O Ba Zn O O Zn", "substrate_atoms": 108, "positions_from_the_learned_potential_A": [[-5.68, 1.1, 7.13], [-7.57, 2.19, 8.19], [-7.57, 0.0, 8.76], [-7.57, 2.19, 10.45], [-9.47, 3.28, 11.01], [-5.68, 1.09, 12.07], [-5.68, 3.28, 13.43], [-5.68, 1.09, 14.47], [-7.57, 2.19, 15.03], [-5.68, 1.09, 16.75], [-7.57, 2.19, 17.3], [-7.57, 0.0, 18.35], [-7.57, 2.19, 19.75], [-9.46, 3.27, 20.76], [-5.65, 1.11, 21.36], [-5.79, 3.32, 23.07], [-5.62, 1.11, 23.57], [-7.23, 3.63, 25.58], [-7.57, 4.38, 7.13], [-9.46, 5.46, 8.19], [-9.46, 3.28, 8.76], [-9.46, 5.47, 10.45], [-0.0, 0.0, 11.01], [-7.57, 4.37, 12.07], [-7.57, 6.56, 13.43], [-7.57, 4.37, 14.47], [-9.47, 5.46, 15.03], [-7.57, 4.37, 16.75], [-9.47, 5.46, 17.3], [-9.47, 3.28, 18.35], [-9.47, 5.47, 19.73], [-0.01, 6.56, 20.78], [-7.6, 4.42, 21.31], [-7.55, 0.07, 23.07], [-7.62, 4.48, 23.57], [-9.65, 5.4, 24.74], [-1.89, 1.1, 7.13], [-3.79, 2.19, 8.19], [-3.78, 0.0, 8.76], [-3.79, 2.19, 10.45], [-5.68, 3.28, 11.01], [-1.89, 1.09, 12.07], [-1.89, 3.28, 13.43], [-1.89, 1.09, 14.47], [-3.79, 2.19, 15.03], [-1.89, 1.09, 16.75], [-3.79, 2.19, 17.3], [-3.79, 0.0, 18.35], [-3.8, 2.2, 19.74], [-5.7, 3.31, 20.77], [-1.89, 1.07, 21.3], [-1.91, 3.23, 22.97], [-1.89, 1.14, 23.73], [-3.91, 2.29, 24.58], [-3.78, 4.38, 7.13], [-5.68, 5.46, 8.19], [-5.68, 3.28, 8.76], [-5.68, 5.47, 10.45], [-7.57, 0.0, 11.01], [-3.79, 4.37, 12.07], [-3.79, 6.56, 13.43], [-3.79, 4.37, 14.47], [-5.68, 5.46, 15.03], [-3.79, 4.37, 16.75], [-5.68, 5.46, 17.3], [-5.68, 3.28, 18.35], [-5.67, 5.48, 19.74], [-7.58, 0.03, 20.76], [-3.81, 4.37, 21.35], [-3.73, 6.55, 23.09], [-3.78, 4.34, 23.57], [-5.44, 5.64, 24.85], [-9.46, 1.1, 7.13], [-11.36, 2.19, 8.19], [-11.36, 0.0, 8.76], [-11.36, 2.19, 10.45], [-1.89, 3.28, 11.01], [-9.47, 1.09, 12.07], [-9.47, 3.28, 13.43], [-9.47, 1.09, 14.47], [-11.36, 2.19, 15.03], [-9.47, 1.09, 16.75], [-11.36, 2.19, 17.3], [-11.36, 0.0, 18.35], [-11.35, 2.19, 19.73], [-1.9, 3.24, 20.74], [-9.48, 1.08, 21.35], [-9.38, 3.25, 23.08], [-9.51, 1.09, 23.66], [-0.0, 2.28, 24.69], [-11.36, 4.38, 7.13], [-1.89, 5.46, 8.19], [-1.89, 3.28, 8.76], [-1.89, 5.47, 10.45], [-3.79, 0.0, 11.01], [-11.36, 4.37, 12.07], [-0.0, 6.56, 13.43], [-11.36, 4.37, 14.47], [-1.89, 5.46, 15.03], [-0.0, 4.37, 16.75], [-1.89, 5.46, 17.3], [-1.89, 3.28, 18.35], [-1.89, 5.43, 19.75], [-3.75, 0.0, 20.77], [-11.33, 4.35, 21.34], [-0.06, 6.54, 23.11], [-0.02, 4.32, 23.54], [-1.84, 4.93, 24.88], [-9.54, 3.73, 46.63], [-1.52, 3.34, 46.18], [-10.54, 5.72, 45.59], [-0.86, 1.13, 44.99], [-0.56, 4.4, 44.95], [-10.49, 2.98, 44.35], [-1.24, 5.19, 43.33], [-9.55, 5.51, 43.16], [-9.69, 2.23, 42.78], [-2.31, 1.38, 42.83], [-10.85, 0.88, 41.9], [-1.2, 0.03, 41.9], [-1.01, 3.3, 41.51], [-9.74, 3.59, 41.28], [-2.01, 5.8, 40.36], [-9.46, 1.14, 39.72], [-9.01, 4.42, 39.72], [-2.0, 3.04, 39.08], [-9.73, 5.22, 38.14], [-1.01, 5.52, 37.92], [-1.2, 2.24, 37.55], [-10.87, 1.39, 37.55], [-2.35, 0.89, 36.65], [-9.72, 0.04, 36.65], [-9.53, 3.32, 36.28], [-1.22, 3.61, 36.06], [-10.53, 5.8, 35.12], [-0.95, 1.14, 34.48], [-0.49, 4.42, 34.48], [-10.52, 3.04, 33.84], [-1.21, 5.22, 32.9], [-9.53, 5.52, 32.68], [-9.72, 2.24, 32.31], [-2.35, 1.39, 32.31], [-10.89, 0.88, 31.5], [-1.23, 0.04, 31.39], [-1.02, 3.32, 30.97], [-9.73, 3.6, 30.81], [-2.05, 5.81, 29.88], [-9.44, 1.06, 29.4], [-8.96, 4.3, 29.18], [-2.08, 3.04, 28.52], [-9.79, 5.26, 27.81], [-1.06, 5.32, 27.39], [-1.33, 1.96, 27.2], [-11.07, 1.12, 27.49], [-2.23, 0.8, 25.98], [-9.68, 0.12, 26.57], [-3.86, 3.73, 46.63], [-7.2, 3.34, 46.18], [-4.86, 5.72, 45.59], [-6.54, 1.13, 44.99], [-6.24, 4.4, 44.95], [-4.81, 2.98, 44.35], [-6.91, 5.19, 43.33], [-3.87, 5.51, 43.16], [-4.01, 2.23, 42.78], [-7.99, 1.38, 42.83], [-5.17, 0.88, 41.9], [-6.88, 0.03, 41.9], [-6.69, 3.3, 41.51], [-4.06, 3.59, 41.28], [-7.69, 5.8, 40.36], [-3.79, 1.14, 39.72], [-3.33, 4.42, 39.72], [-7.68, 3.04, 39.08], [-4.05, 5.22, 38.14], [-6.69, 5.52, 37.92], [-6.88, 2.24, 37.55], [-5.19, 1.39, 37.55], [-8.03, 0.89, 36.65], [-4.04, 0.04, 36.65], [-3.85, 3.32, 36.28], [-6.9, 3.61, 36.06], [-4.85, 5.8, 35.12], [-6.63, 1.14, 34.48], [-6.17, 4.42, 34.48], [-4.84, 3.04, 33.84], [-6.89, 5.22, 32.9], [-3.85, 5.52, 32.68], [-4.04, 2.24, 32.31], [-8.03, 1.39, 32.31], [-5.19, 0.89, 31.46], [-6.88, 0.02, 31.41], [-6.71, 3.32, 31.03], [-4.08, 3.61, 30.79], [-7.6, 5.7, 29.89], [-3.96, 1.2, 29.24], [-3.39, 4.46, 29.2], [-7.64, 2.91, 28.57], [-4.05, 5.45, 27.74], [-6.6, 5.33, 27.39], [-7.25, 2.07, 26.89], [-5.53, 1.22, 27.0], [-8.36, 1.05, 25.68], [-4.0, 0.34, 26.36]], "relaxed_positions_A": [[-5.68, 1.1, 7.13], [-7.57, 2.19, 8.19], [-7.57, 0.0, 8.76], [-7.57, 2.19, 10.45], [-9.47, 3.28, 11.01], [-5.68, 1.09, 12.07], [-5.68, 3.28, 13.43], [-5.68, 1.09, 14.47], [-7.57, 2.19, 15.03], [-5.68, 1.09, 16.75], [-7.57, 2.19, 17.3], [-7.57, 0.0, 18.35], [-7.57, 2.19, 19.72], [-9.45, 3.28, 20.74], [-5.64, 1.08, 21.34], [-5.81, 3.24, 23.05], [-5.64, 1.09, 23.72], [-7.44, 3.71, 25.58], [-7.57, 4.38, 7.13], [-9.46, 5.46, 8.19], [-9.46, 3.28, 8.76], [-9.46, 5.47, 10.45], [-0.0, 0.0, 11.01], [-7.57, 4.37, 12.07], [-7.57, 6.56, 13.43], [-7.57, 4.37, 14.47], [-9.47, 5.46, 15.03], [-7.57, 4.37, 16.75], [-9.47, 5.46, 17.3], [-9.47, 3.28, 18.35], [-9.47, 5.47, 19.69], [-0.02, 6.56, 20.76], [-7.58, 4.42, 21.28], [-7.57, 0.09, 23.05], [-7.59, 4.49, 23.53], [-9.69, 5.41, 24.72], [-1.89, 1.1, 7.13], [-3.79, 2.19, 8.19], [-3.78, 0.0, 8.76], [-3.79, 2.19, 10.45], [-5.68, 3.28, 11.01], [-1.89, 1.09, 12.07], [-1.89, 3.28, 13.43], [-1.89, 1.09, 14.47], [-3.79, 2.19, 15.03], [-1.89, 1.09, 16.75], [-3.79, 2.19, 17.3], [-3.79, 0.0, 18.35], [-3.8, 2.2, 19.71], [-5.7, 3.26, 20.77], [-1.91, 1.07, 21.28], [-1.89, 3.25, 22.91], [-1.89, 1.16, 23.69], [-3.8, 2.33, 24.52], [-3.78, 4.38, 7.13], [-5.68, 5.46, 8.19], [-5.68, 3.28, 8.76], [-5.68, 5.47, 10.45], [-7.57, 0.0, 11.01], [-3.79, 4.37, 12.07], [-3.79, 6.56, 13.43], [-3.79, 4.37, 14.47], [-5.68, 5.46, 15.03], [-3.79, 4.37, 16.75], [-5.68, 5.46, 17.3], [-5.68, 3.28, 18.35], [-5.67, 5.47, 19.7], [-7.56, 0.04, 20.76], [-3.83, 4.36, 21.34], [-3.73, 6.54, 23.13], [-3.79, 4.33, 23.54], [-5.58, 5.4, 24.65], [-9.46, 1.1, 7.13], [-11.36, 2.19, 8.19], [-11.36, 0.0, 8.76], [-11.36, 2.19, 10.45], [-1.89, 3.28, 11.01], [-9.47, 1.09, 12.07], [-9.47, 3.28, 13.43], [-9.47, 1.09, 14.47], [-11.36, 2.19, 15.03], [-9.47, 1.09, 16.75], [-11.36, 2.19, 17.3], [-11.36, 0.0, 18.35], [-11.36, 2.19, 19.7], [-1.91, 3.24, 20.72], [-9.49, 1.09, 21.31], [-9.4, 3.27, 23.03], [-9.52, 1.11, 23.61], [-0.02, 2.3, 24.67], [-11.36, 4.38, 7.13], [-1.89, 5.46, 8.19], [-1.89, 3.28, 8.76], [-1.89, 5.47, 10.45], [-3.79, 0.0, 11.01], [-11.36, 4.37, 12.07], [0.0, 6.56, 13.43], [-11.36, 4.37, 14.47], [-1.89, 5.46, 15.03], [0.0, 4.37, 16.75], [-1.89, 5.46, 17.3], [-1.89, 3.28, 18.35], [-1.9, 5.43, 19.71], [-3.79, 0.0, 20.78], [-11.34, 4.36, 21.3], [-0.07, 6.55, 23.07], [-0.02, 4.32, 23.5], [-1.84, 4.9, 24.87], [-9.47, 3.73, 46.57], [-1.45, 3.34, 46.13], [-10.47, 5.72, 45.53], [-0.79, 1.13, 44.93], [-0.49, 4.4, 44.89], [-10.42, 2.98, 44.29], [-1.17, 5.18, 43.27], [-9.48, 5.5, 43.1], [-9.62, 2.22, 42.73], [-2.24, 1.38, 42.78], [-10.78, 0.87, 41.85], [-1.13, 0.02, 41.85], [-0.94, 3.3, 41.45], [-9.67, 3.58, 41.23], [-1.95, 5.8, 40.3], [-9.4, 1.14, 39.66], [-8.94, 4.41, 39.66], [-1.93, 3.03, 39.02], [-9.66, 5.22, 38.08], [-0.94, 5.51, 37.86], [-1.14, 2.23, 37.49], [-10.8, 1.38, 37.49], [-2.28, 0.88, 36.59], [-9.65, 0.03, 36.6], [-9.46, 3.31, 36.23], [-1.15, 3.61, 36.0], [-10.46, 5.8, 35.06], [-0.88, 1.14, 34.43], [-0.42, 4.41, 34.42], [-10.45, 3.03, 33.79], [-1.15, 5.22, 32.84], [-9.46, 5.51, 32.62], [-9.65, 2.23, 32.25], [-2.28, 1.38, 32.25], [-10.82, 0.88, 31.44], [-1.14, 0.03, 31.35], [-0.95, 3.32, 30.93], [-9.65, 3.58, 30.74], [-2.02, 5.83, 29.84], [-9.35, 1.07, 29.35], [-8.86, 4.28, 29.12], [-2.06, 3.08, 28.46], [-9.73, 5.25, 27.78], [-1.0, 5.34, 27.36], [-1.24, 2.0, 27.14], [-11.03, 1.11, 27.48], [-2.17, 0.81, 25.98], [-9.69, 0.08, 26.51], [-3.79, 3.73, 46.57], [-7.13, 3.34, 46.13], [-4.79, 5.72, 45.53], [-6.47, 1.13, 44.93], [-6.17, 4.4, 44.89], [-4.74, 2.98, 44.29], [-6.85, 5.18, 43.27], [-3.8, 5.5, 43.1], [-3.94, 2.22, 42.73], [-7.92, 1.38, 42.78], [-5.1, 0.87, 41.85], [-6.81, 0.02, 41.85], [-6.62, 3.3, 41.45], [-3.99, 3.58, 41.23], [-7.62, 5.8, 40.3], [-3.72, 1.14, 39.66], [-3.26, 4.41, 39.66], [-7.61, 3.03, 39.02], [-3.99, 5.22, 38.08], [-6.62, 5.51, 37.86], [-6.81, 2.23, 37.49], [-5.12, 1.38, 37.49], [-7.96, 0.88, 36.59], [-3.98, 0.03, 36.6], [-3.78, 3.31, 36.23], [-6.83, 3.61, 36.0], [-4.79, 5.8, 35.06], [-6.56, 1.14, 34.43], [-6.1, 4.41, 34.42], [-4.77, 3.03, 33.79], [-6.83, 5.22, 32.84], [-3.78, 5.51, 32.62], [-3.98, 2.23, 32.25], [-7.96, 1.38, 32.25], [-5.12, 0.88, 31.39], [-6.81, 0.01, 31.35], [-6.63, 3.31, 30.98], [-4.0, 3.6, 30.73], [-7.52, 5.69, 29.81], [-3.78, 1.2, 29.27], [-3.37, 4.49, 29.14], [-7.49, 2.88, 28.48], [-4.09, 5.6, 27.75], [-6.61, 5.4, 27.27], [-7.27, 2.09, 26.75], [-5.65, 1.14, 26.15], [-8.43, 1.08, 25.61], [-3.95, 0.41, 26.29]], "largest_force_eV_per_A": 0.07}, "notes_on_the_results": {"warnings": ["The joined cell has rearranged, moving an atom of F in YOF by 1.8 Å, and another search could end elsewhere.", "The crystals have begun to react or mix, and the values include that. These atoms have lost at least half of their shortest bonds to their own crystal, and are bonded to the other: 1 F of YOF (from Y to Zn)."]}, "run_times": ["structure search with the learned potential PET-MAD and D3 (204 atoms): 608 s on 16 vCPUs (AMD EPYC).", "r²SCAN+rVV10 potentials and edges of a bulk crystal in our DFT code, 2 runs (6 to 12 atoms): 10 to 11 s each on 16 vCPUs (AMD EPYC, Intel Xeon).", "HSE06 band edges of a bulk crystal in our DFT code, 2 runs (6 to 12 atoms): 9 to 13 s each on 16 vCPUs (AMD EPYC).", "r²SCAN+rVV10 relaxation of a slab in our DFT code, 8 runs (96 to 204 atoms): 67 to 3,723 s each on 16 vCPUs (AMD EPYC, Intel Xeon).", "r²SCAN+rVV10 single point of a slab in our DFT code, 7 runs (96 to 204 atoms): 22 to 531 s each on 16 vCPUs (AMD EPYC, Intel Xeon)."]}